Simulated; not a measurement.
{"material": "F-43m InAs(110) on Fd-3m Ca₂Ta₂O₇(110)", "family": "junctions of semiconductors and insulators", "design": {"substrate": "Ca2Ta2O7", "film": "InAs", "fit": 1}, "method": "One abrupt interface between two stoichiometric slabs in vacuum, at 0 K, with the film strained to the substrate. Indices are on the axes of each space group's standard setting. Each crystal was relaxed beforehand in r²SCAN+rVV10 in VASP. The learned potential PET-MAD ranked its faces and endings, and with D3 chose the arrangement, and but for magnetic metals and some other magnets set the film's thinning and inner displacements and each slab's far face, which DFT holds as they are. r²SCAN+rVV10 in our DFT code (PAW, 480 eV, dipole correction) relaxed up to 6 Å on each side of the interface, and the same atoms of each slab alone, for up to three pairs of endings. The values are those of the pair with the highest work of separation less the cost of its two cuts, which is the potential's less what the bare slabs gain in DFT. Band edges are those of the unstrained bulk crystals in HSE06, plus any spin–orbit shift from r²SCAN in VASP, lined up by the atoms' potentials in each slab's middle, and followed to the interface along any field there.", "check_against_measurements": {"summary": "The valence offsets were compared with published measurements on 103 pairs, whatever face was measured, and the conduction offsets on 40, many of them derived from measured gaps. They were 0.91 and 0.93 eV off (root mean square). Half of the valence offsets were within 0.38 eV, but 19 missed by over 1 eV, and the worst by 3.9 eV. Sorted afterwards, those with a face that is said to be made neutral by a partly filled plane, or with a warning of a field, did no better than predicting no change, and those with a gap of over 6 eV were about 1.2 eV off. The work and the dipole are unchecked. About a fifth of the library was added after this comparison: most of its magnets, ordered alloys and semimetals, every crystal of over 24 atoms, and those with Pr, Nd or a noble gas.", "properties": {"valence offset": {"bar": "missed, with a mean error in a change of 0.92 eV, against a bar of 0.35 and 1.76 for predicting no change", "least_change_taken_as_resolved": "0.95 eV"}, "conduction offset": {"bar": "missed, with a mean error in a change of 0.70 eV, against a bar of 0.35 and 1.42 for predicting no change", "least_change_taken_as_resolved": "0.95 eV"}}}, "known_limit": "Our DFT code often warns that a k-mesh, which is shifted off Γ, lacks the crystal's symmetry. For 107 bulk crystals with that warning, the HSE06 gaps were within 0.1 eV of VASP's. Its effect on the slabs is untested.", "warnings": ["Nothing tests how far the two crystals would react in time, or whether this interface could be grown. Other faces, endings or oxygen contents can give very different values."], "caution": "Some of these results are doubtful; see the notes after them.", "substrate": {"formula": "Ca2Ta2O7", "space_group": "Fd-3m", "lattice_lengths_A": [10.412, 10.412, 10.412], "face": "(110)", "cells_in_the_ending": 1, "outer_planes_before_relaxing": "O₂, CaTa at 0.4 Å, O₂ at 0.8 Å, Ca₂Ta₂O₆ at 2.3 Å (the cut goes through a plane of O₄, and leaves it partly filled, with O₂)", "on_the_relaxed_bare_face": "each element's outermost atom lies at a depth of 0.0 Å for O, 0.5 Å for Ca and 0.5 Å for Ta", "hse06_gap_eV": 3.71, "r2scan_rvv10_gap_without_spin_orbit_coupling_eV": 2.78, "spin_orbit_coupling_included": true, "bare_ionisation_energy_eV": 6.14, "bare_electron_affinity_eV": 2.43}, "film": {"formula": "InAs", "space_group": "F-43m", "lattice_lengths_A": [6.088, 6.088, 6.088], "face": "(110)", "cells_in_the_ending": 1, "outer_planes_before_relaxing": "InAs, InAs at 2.2 Å", "on_the_relaxed_bare_face": "each element's outermost atom lies at a depth of 0.0 Å for As and 0.7 Å for In", "note": "The lattice lengths are the unstrained crystal's, and the bare levels the strained film's.", "hse06_gap_eV": 0.29, "r2scan_rvv10_gap_without_spin_orbit_coupling_eV": 0.12, "spin_orbit_coupling_included": true, "bare_ionisation_energy_eV": 5.09, "bare_electron_affinity_eV": 4.8}, "fit": "3 cells of InAs(110) on 1 of Ca₂Ta₂O₇(110), with [1-1-2] along [1-10], in 76.7 Å² and 176 atoms; the film is strained by −1.2% and −1.2% in the plane and +1.1% along its normal", "values": {"valence_offset_eV": 2.35, "conduction_offset_eV": -1.07, "work_of_separation_J_per_m2": 0.36, "shortest_distance_across_A": 2.19, "interface_dipole_eV": 1.3, "alignment": "straddling (type I), with the lower conduction edge in InAs and the higher valence edge in InAs"}, "standard_errors": {}, "definitions": {"valence_offset_eV": "The film's valence edge less the substrate's.", "conduction_offset_eV": "The film's conduction edge less the substrate's.", "work_of_separation_J_per_m2": "The energy to part the interface into two relaxed slabs, with the film still strained.", "shortest_distance_across_A": "The shortest distance between an atom of the substrate and one of the film.", "interface_dipole_eV": "How far joining raises the film's levels against the substrate's, from where a common vacuum level puts them."}, "search": ["the learned potential PET-MAD, with D3's dispersion, relaxed 32 placings, and has a work of separation of 0.37 J/m² for this one", "Ca₂Ta₂O₇ ends, before relaxing and in one cell of its face, in O₂, CaTa at 0.4 Å, O₂ at 0.8 Å, Ca₂Ta₂O₆ at 2.3 Å (the cut goes through a plane of O₄, and leaves it partly filled, with O₂)", "InAs ends, before relaxing and in one cell of its face, in InAs, InAs at 2.2 Å"], "other_endings": [], "bonding": "shortest distance across 2.19 Å (In–O, the film's atom first); contacts within 1.17 times their covalent radii and 0.7 Å of both atoms' shortest: In–O 1.3 per nm² at 2.19 Å, As–Ca 1.3 per nm² at 3.05 Å", "structure": {"cell_A": [[7.362, 0.0, 0.0], [0.0, 10.412, 0.0], [0.0, 0.0, 57.6]], "symbols": "O O Ca Ta O O Ca Ca Ta Ta O O O O O O O O O O Ca Ca Ta Ta O O O O Ca Ca Ta Ta O O O O O O O O O O Ca Ca Ta Ta O O O O Ca Ca Ta Ta O O O O O O O O O O Ca Ca Ta Ta O O O O Ca Ca Ta Ta O O O O O O O O O O Ca Ca Ta Ta O O O O Ca Ca Ta Ta O O O O O O O O Ca Ta O O In As In As In As In As In As In As In As In As In As In As In As In As In As In As In As In As In As In As In As In As In As In As In As In As In As In As In As In As In As In As In As In As In As", "substrate_atoms": 110, "positions_from_the_learned_potential_A": [[5.86, 2.85, 6.95], [1.5, 2.85, 6.95], [3.67, 3.96, 7.46], [7.36, 3.8, 7.45], [1.37, 5.4, 7.71], [6.0, 5.41, 7.71], [1.88, 1.3, 9.07], [5.48, 1.3, 9.07], [1.76, 6.42, 9.26], [5.6, 6.42, 9.26], [3.68, 2.78, 9.22], [7.36, 0.31, 9.4], [0.0, 7.27, 9.17], [3.68, 6.17, 8.87], [7.36, 3.28, 9.25], [3.68, 10.11, 9.21], [1.47, 5.22, 10.65], [2.26, 7.92, 10.42], [5.11, 7.92, 10.42], [5.89, 5.22, 10.65], [0.0, 9.18, 10.96], [3.68, 3.78, 11.18], [7.36, 3.82, 11.12], [3.68, 9.24, 10.82], [5.91, 2.67, 11.47], [5.1, 0.05, 11.49], [2.25, 0.04, 11.48], [1.45, 2.67, 11.47], [5.52, 6.51, 12.88], [1.84, 6.51, 12.88], [5.52, 1.3, 12.88], [1.84, 1.3, 12.88], [0.0, 7.81, 12.88], [3.68, 5.21, 12.88], [3.68, 2.01, 12.88], [0.0, 0.59, 12.88], [3.68, 8.4, 12.88], [0.0, 4.61, 12.88], [5.1, 0.0, 14.3], [5.94, 2.6, 14.3], [1.42, 2.6, 14.3], [2.26, 0.0, 14.3], [3.68, 3.9, 14.72], [0.0, 9.11, 14.72], [3.68, 9.11, 14.72], [0.0, 3.9, 14.72], [2.26, 7.81, 15.14], [1.42, 5.21, 15.14], [5.94, 5.21, 15.14], [5.1, 7.81, 15.14], [1.84, 1.3, 16.56], [5.52, 1.3, 16.56], [1.84, 6.51, 16.56], [5.52, 6.51, 16.56], [3.68, 2.6, 16.56], [0.0, 0.0, 16.56], [0.0, 7.21, 16.56], [3.68, 5.8, 16.56], [0.0, 3.2, 16.56], [3.68, 9.82, 16.56], [1.42, 5.21, 17.98], [2.26, 7.81, 17.98], [5.1, 7.81, 17.98], [5.94, 5.21, 17.98], [0.0, 9.11, 18.4], [3.68, 3.9, 18.4], [0.0, 3.9, 18.4], [3.68, 9.11, 18.4], [5.94, 2.6, 18.82], [5.1, 0.0, 18.82], [2.26, 0.0, 18.82], [1.42, 2.6, 18.82], [5.47, 6.63, 20.2], [1.88, 6.62, 20.14], [5.51, 1.26, 20.18], [1.85, 1.26, 20.22], [0.0, 7.85, 20.27], [3.66, 5.25, 20.22], [3.68, 2.05, 20.22], [0.0, 0.64, 20.22], [3.68, 8.45, 20.25], [0.03, 4.63, 20.27], [5.12, 0.05, 21.64], [5.93, 2.63, 21.61], [1.45, 2.64, 21.69], [2.28, 0.03, 21.62], [3.69, 3.8, 21.92], [0.02, 9.18, 22.18], [3.71, 9.24, 22.3], [7.35, 3.79, 22.02], [2.23, 7.93, 22.68], [1.48, 5.18, 22.59], [5.86, 5.24, 22.4], [5.11, 7.91, 22.63], [1.95, 1.34, 24.0], [5.53, 1.29, 23.74], [1.77, 6.48, 23.85], [5.59, 6.4, 23.81], [3.86, 2.84, 23.91], [0.07, 0.31, 23.67], [7.34, 7.26, 23.97], [3.67, 6.26, 24.27], [7.15, 3.3, 23.91], [3.72, 10.11, 23.91], [1.44, 5.55, 25.54], [5.94, 5.27, 25.26], [3.72, 4.09, 25.68], [0.25, 3.98, 25.66], [6.63, 3.37, 27.1], [1.69, 2.85, 25.77], [5.44, 9.47, 49.91], [0.37, 0.05, 50.65], [1.39, 9.74, 48.3], [1.41, 7.12, 48.18], [5.1, 9.73, 46.01], [0.22, 0.16, 46.06], [1.4, 9.74, 43.87], [1.42, 7.13, 43.87], [5.08, 9.74, 41.69], [0.19, 0.19, 41.69], [1.4, 9.74, 39.52], [3.87, 0.19, 39.51], [5.08, 9.74, 37.34], [0.19, 0.19, 37.34], [1.4, 9.74, 35.16], [1.42, 7.13, 35.16], [5.09, 9.72, 33.01], [0.21, 0.18, 32.98], [1.39, 9.82, 30.73], [1.35, 7.19, 30.91], [5.47, 9.49, 29.09], [0.42, 0.0, 28.37], [0.54, 2.53, 49.91], [2.83, 3.52, 50.65], [3.84, 2.8, 48.3], [3.87, 0.18, 48.18], [0.19, 2.79, 46.01], [2.67, 3.63, 46.06], [3.85, 2.8, 43.87], [3.87, 0.19, 43.87], [0.17, 2.8, 41.69], [2.65, 3.66, 41.69], [3.85, 2.8, 39.52], [6.33, 3.66, 39.51], [0.17, 2.8, 37.34], [2.65, 3.66, 37.34], [3.85, 2.8, 35.16], [3.87, 0.19, 35.16], [0.18, 2.8, 33.0], [2.67, 3.64, 33.0], [3.89, 2.83, 30.79], [3.88, 0.2, 30.84], [0.31, 2.58, 28.8], [2.78, 3.58, 28.56], [2.99, 6.0, 49.91], [5.28, 6.99, 50.65], [6.3, 6.27, 48.3], [6.32, 3.65, 48.18], [2.64, 6.26, 46.01], [5.13, 7.11, 46.06], [6.31, 6.27, 43.87], [6.33, 3.66, 43.87], [2.63, 6.27, 41.69], [5.1, 7.13, 41.69], [6.31, 6.27, 39.52], [1.42, 7.13, 39.51], [2.63, 6.27, 37.34], [5.1, 7.13, 37.34], [6.31, 6.27, 35.16], [6.33, 3.66, 35.16], [2.64, 6.27, 33.02], [5.13, 7.1, 32.96], [6.28, 6.24, 30.69], [6.37, 3.63, 30.83], [2.94, 6.07, 29.22], [5.21, 7.0, 28.36]], "relaxed_positions_A": [[5.86, 2.85, 6.95], [1.5, 2.85, 6.95], [3.67, 3.96, 7.46], [7.36, 3.8, 7.45], [1.37, 5.4, 7.71], [6.0, 5.41, 7.71], [1.88, 1.3, 9.07], [5.48, 1.3, 9.07], [1.76, 6.42, 9.26], [5.6, 6.42, 9.26], [3.68, 2.78, 9.22], [7.36, 0.31, 9.4], [0.0, 7.27, 9.17], [3.68, 6.17, 8.87], [7.36, 3.28, 9.25], [3.68, 10.11, 9.21], [1.47, 5.22, 10.65], [2.26, 7.92, 10.42], [5.11, 7.92, 10.42], [5.89, 5.22, 10.65], [0.0, 9.18, 10.96], [3.68, 3.78, 11.18], [7.36, 3.82, 11.12], [3.68, 9.24, 10.82], [5.91, 2.67, 11.47], [5.1, 0.05, 11.49], [2.25, 0.04, 11.48], [1.45, 2.67, 11.47], [5.52, 6.51, 12.88], [1.84, 6.51, 12.88], [5.52, 1.3, 12.88], [1.84, 1.3, 12.88], [0.0, 7.81, 12.88], [3.68, 5.21, 12.88], [3.68, 2.01, 12.88], [0.0, 0.59, 12.88], [3.68, 8.4, 12.88], [0.0, 4.61, 12.88], [5.1, 0.0, 14.3], [5.94, 2.6, 14.3], [1.42, 2.6, 14.3], [2.26, 0.0, 14.3], [3.68, 3.9, 14.72], [0.0, 9.11, 14.72], [3.68, 9.11, 14.72], [0.0, 3.9, 14.72], [2.26, 7.81, 15.14], [1.42, 5.21, 15.14], [5.94, 5.21, 15.14], [5.1, 7.81, 15.14], [1.84, 1.3, 16.56], [5.52, 1.3, 16.56], [1.84, 6.51, 16.56], [5.52, 6.51, 16.56], [3.68, 2.6, 16.56], [0.0, 0.0, 16.56], [0.0, 7.21, 16.56], [3.68, 5.8, 16.56], [0.0, 3.2, 16.56], [3.68, 9.82, 16.56], [1.42, 5.21, 17.98], [2.26, 7.81, 17.98], [5.1, 7.81, 17.98], [5.94, 5.21, 17.98], [0.0, 9.11, 18.4], [3.68, 3.9, 18.4], [0.0, 3.9, 18.4], [3.68, 9.11, 18.4], [5.94, 2.6, 18.82], [5.1, 0.0, 18.82], [2.26, 0.0, 18.82], [1.42, 2.6, 18.82], [5.46, 6.64, 20.23], [1.88, 6.62, 20.16], [5.51, 1.26, 20.2], [1.85, 1.26, 20.23], [0.01, 7.84, 20.25], [3.67, 5.24, 20.22], [3.68, 2.03, 20.22], [0.0, 0.63, 20.21], [3.68, 8.45, 20.24], [0.03, 4.61, 20.27], [5.12, 0.04, 21.64], [5.93, 2.63, 21.62], [1.45, 2.63, 21.68], [2.28, 0.02, 21.62], [3.7, 3.8, 21.93], [0.03, 9.16, 22.17], [3.7, 9.22, 22.3], [7.35, 3.79, 22.04], [2.23, 7.91, 22.64], [1.47, 5.18, 22.6], [5.87, 5.24, 22.41], [5.11, 7.89, 22.58], [1.96, 1.31, 24.01], [5.55, 1.27, 23.77], [1.76, 6.49, 23.86], [5.6, 6.4, 23.81], [3.87, 2.81, 23.9], [0.08, 0.29, 23.66], [7.34, 7.27, 23.95], [3.67, 6.23, 24.24], [7.14, 3.27, 23.91], [3.72, 10.06, 23.91], [1.42, 5.54, 25.53], [5.95, 5.24, 25.23], [3.73, 4.07, 25.67], [0.25, 3.96, 25.67], [6.62, 3.34, 27.08], [1.68, 2.84, 25.73], [5.43, 9.49, 49.87], [0.35, 0.06, 50.61], [1.37, 9.76, 48.26], [1.39, 7.14, 48.14], [5.08, 9.74, 45.97], [0.2, 0.18, 46.03], [1.38, 9.76, 43.83], [1.4, 7.14, 43.83], [5.06, 9.76, 41.65], [0.17, 0.2, 41.65], [1.38, 9.76, 39.48], [3.86, 0.2, 39.48], [5.06, 9.76, 37.3], [0.17, 0.2, 37.3], [1.38, 9.76, 35.13], [1.4, 7.14, 35.13], [5.08, 9.74, 32.97], [0.2, 0.19, 32.92], [1.35, 9.81, 30.66], [1.35, 7.19, 30.86], [5.44, 9.51, 29.05], [0.37, 0.02, 28.29], [0.52, 2.55, 49.87], [2.81, 3.53, 50.61], [3.82, 2.82, 48.26], [3.85, 0.2, 48.14], [0.17, 2.8, 45.97], [2.65, 3.65, 46.03], [3.84, 2.82, 43.83], [3.86, 0.2, 43.83], [0.15, 2.82, 41.65], [2.63, 3.67, 41.65], [3.84, 2.82, 39.48], [6.31, 3.67, 39.48], [0.15, 2.82, 37.3], [2.63, 3.67, 37.3], [3.84, 2.82, 35.13], [3.86, 0.2, 35.13], [0.17, 2.81, 32.98], [2.65, 3.66, 32.95], [3.87, 2.84, 30.76], [3.86, 0.21, 30.8], [0.31, 2.58, 28.83], [2.75, 3.59, 28.52], [2.97, 6.02, 49.87], [5.26, 7.0, 50.61], [6.28, 6.29, 48.26], [6.3, 3.67, 48.14], [2.63, 6.27, 45.97], [5.11, 7.12, 46.03], [6.29, 6.29, 43.83], [6.31, 3.67, 43.83], [2.61, 6.29, 41.65], [5.08, 7.14, 41.65], [6.29, 6.29, 39.48], [1.4, 7.14, 39.48], [2.61, 6.29, 37.3], [5.08, 7.14, 37.3], [6.29, 6.29, 35.13], [6.31, 3.67, 35.13], [2.63, 6.28, 32.99], [5.11, 7.12, 32.9], [6.26, 6.26, 30.65], [6.34, 3.65, 30.81], [2.93, 6.09, 29.15], [5.21, 7.02, 28.31]], "largest_force_eV_per_A": 0.055}, "notes_on_the_results": {"warnings": ["Ca₂Ta₂O₇'s bare levels, and so the dipole, are those of its partly filled plane, and may be far from a real surface's. So may the line-up, where the crystals hardly bond.", "r²SCAN all but closes InAs's gap, so its edges are less sure.", "The joined cell has rearranged, moving an atom of O in Ca₂Ta₂O₇ by 1.3 Å, and another search could end elsewhere."]}, "run_times": ["structure search with the learned potential PET-MAD and D3 (176 atoms): 420 s on 16 vCPUs (AMD EPYC).", "r²SCAN+rVV10 potentials and edges of a bulk crystal in our DFT code, 2 runs (2 to 22 atoms): 4 to 8 s each on 16 vCPUs (AMD EPYC).", "HSE06 band edges of a bulk crystal in our DFT code (22 atoms): 15 s on 60 vCPUs (Intel Xeon).", "HSE06 band edges of a bulk crystal in our DFT code (2 atoms): 6 s on 16 vCPUs (AMD EPYC).", "r²SCAN+rVV10 relaxation of a slab in our DFT code, 3 runs (66 to 176 atoms): 103 to 1,424 s each on 16 vCPUs (Intel Xeon).", "r²SCAN+rVV10 single point of a slab in our DFT code, 3 runs (66 to 176 atoms): 68 to 349 s each on 16 vCPUs (Intel Xeon)."]}